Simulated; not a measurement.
{"formula": "Sr3PoO6", "space_group": "P2_1/c", "property": "effective masses", "method": {"name": "r²SCAN without spin–orbit coupling or phonons, as the bare bands' conductivity masses, averaged over each edge's carriers at 300 K", "program": "The DFT code and BoltzTraP2 26.3.1"}, "notes": ["A carrier's mass is the harmonic mean over directions.", "The distance to the next band is the least at one k-point, among the states within 0.1 eV of the edge.", "Spin–orbit coupling on its heavy atoms can change the masses markedly.", "Coordinates of k are in the reciprocal axes of the conventional cell.", "The remaining notes are on the crystal's structure and ground state.", "Nearly all the compounds of Po from which the hull is built are copies of like elements' compounds, so a missing competing phase is likelier than usual."], "caution": "Some of these results are doubtful; see the notes after them.", "values": {"electron_mass_mₑ": 0.87, "electron_masses_by_direction_mₑ": {"along b": 0.74, "at 13° from c": 0.94, "at 13° from the normal to the bc plane": 0.97}, "electron_density_of_states_mass_mₑ": 1.0, "effective_density_of_conduction_states_at_300_K_per_cm3": 2.6e+19, "conduction_bottom_at": "Γ", "distance_to_the_next_conduction_band_eV": 0.0, "hole_mass_mₑ": 4.6, "hole_masses_by_direction_mₑ": {"at 10° from the normal to the ab plane": 3.6, "along b": 4.2, "at 10° from a": 7.2}, "hole_density_of_states_mass_mₑ": 10, "effective_density_of_valence_states_at_300_K_per_cm3": 8.1e+20, "valence_top_at": "zone-boundary point k = (0, 0.5, 0.5)", "distance_to_the_next_valence_band_eV": 0.0}, "structure": {"cell": {"a": 5.957, "b": 6.194, "c": 10.427, "beta": 124.99}, "sites": [["Sr", "2a", 0, 0, 0], ["Sr", "4e", 0.2607, 0.0509, 0.746], ["Po", "2d", 0.5, 0, 0.5], ["O", "4e", 0.166, 0.0531, 0.2754], ["O", "4e", 0.2695, 0.6798, 0.0482], ["O", "4e", 0.3956, 0.2282, 0.0682]], "relaxed_in": "r²SCAN", "starting_structure": "a guess, made by putting other elements into another crystal's structure, with its cell estimated from like compounds, by learned potentials and a fit to DFT's volumes"}, "ground_state": {"method": "r²SCAN", "program": "dft", "energy_above_hull_meV_per_atom": 0, "magnetic_order": "none"}, "notes_on_the_results": {"notes": ["Two bands meet at the valence top, to within 5 meV.", "The remaining notes are on the crystal's structure and ground state.", "Spin–orbit coupling narrows the gap in r²SCAN little, if at all. In our tests on such compounds of Pb, Bi or Po, that gap was typically 20 to 30% narrower than HSE06's, which may itself be too wide."], "on_the_method": {"known_error": "We have no test on bands as narrow as its holes', whose masses depend strongly on the functional, and whose real carriers often hop as small polarons, while in our tests the electrons' masses of 12 semiconductors were 8% off HSE06's."}}, "run_times": {"this_property": ["r²SCAN single point with band energies, 5 runs (20 atoms, 36 k-points): from 21 s (bands at 57 k-points) to 72 s (bands at 254 k-points) on 16 vCPUs (Intel Xeon), summing to 4.2 min.", "BoltzTraP2, band interpolation and Boltzmann transport (20 atoms, 8 bands, 562 irreducible k-points): 5 s on 4 vCPUs (Intel Xeon).", "Together these used 68 vCPU-minutes."]}}